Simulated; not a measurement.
{"formula": "MgCo4B4", "space_group": "Cmme", "property": "plasma frequency and Fermi velocity", "method": {"name": "r²SCAN", "program": "The DFT code and BoltzTraP2 26.3.1", "known_error": "In our tests on 28 metals, its plasma frequencies missed the measured ones by 13% in the median and were mostly too high, most of all in the magnets Fe and FeSn, at 1.7 and 2.6 times the measured."}, "notes": ["BoltzTraP2 interpolated the bands from 476 irreducible k-points. The sums over the Fermi surface are at 300 K, without spin–orbit coupling. The plasma frequency is Drude's, unscreened. All electrons are taken to have one mean free path λ, which isn't calculated. Correlations that make electrons heavier are left out.", "These are the figures of the magnetic order that is given, and can change much with that order.", "The remaining notes are on the crystal's structure and ground state.", "r²SCAN can give a metal moments that are too large, or that the real one lacks, and can choose the wrong order."], "values": {"plasma_frequency_eV": 2.26, "rms_fermi_velocity_1e5_m_per_s": 2.32, "resistivity_times_mean_free_path_1e-16_ohm_m2": 23.6, "lowest_plasma_frequency_eV": 1.39, "highest_plasma_frequency_eV": 3.33, "resistivity_times_mean_free_path_along_best_axis_1e-16_ohm_m2": 11.1, "resistivity_times_mean_free_path_along_worst_axis_1e-16_ohm_m2": 60.0}, "structure": {"cell": {"a": 9.43, "b": 9.435, "c": 3.86}, "sites": [["Mg", "4a", 0.25, 0, 0], ["Co", "8m", 0, 0.1198, 0.3624], ["Co", "8n", 0.1294, 0.25, 0.8625], ["B", "8m", 0, 0.0729, 0.8572], ["B", "8n", 0.1783, 0.25, 0.3578]], "relaxed_in": "r²SCAN", "starting_structure": "a guess, made by putting other elements into a known structure and scaling its cell"}, "ground_state": {"method": "r²SCAN", "program": "dft", "energy_above_hull_meV_per_atom": 0, "magnetic_order": "antiferromagnetic"}, "notes_on_the_results": {"notes": ["The plasma frequency is 3.33 eV along c, 1.52 along b and 1.39 along a, with a root mean square of 2.26. On their own k-mesh, these sums have 0.34 states per eV and atom at the Fermi level.", "The resistivity times λ is 11.1 × 10⁻¹⁶ Ω m² along c, 48.5 along b and 60.0 along a, with a harmonic mean of 23.6.", "The remaining notes are on the crystal's structure and ground state.", "The crystal's relaxation began in space group P4_2/n with 18 atoms in the primitive cell, and didn't keep that symmetry."]}, "run_times": {"this_property": ["r²SCAN single point with band energies, 8 runs (36 atoms, 256 k-points, spin-polarised): from 96 s (bands at 68 k-points) to 4.8 min (bands at 160 k-points) on 16 vCPUs (Intel Xeon), summing to 28 min.", "BoltzTraP2, band interpolation and Boltzmann transport, 3 runs (36 atoms): from 3 s (16 bands, 68 irreducible k-points) to 6 s (18 bands, 476 irreducible k-points) on 4 vCPUs (AMD EPYC), summing to 13 s.", "Together these used 7.4 vCPU-hours."]}}